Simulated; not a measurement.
{"reaction": "Ti(CH3O)3F + CH3OH → Ti(CH3O)4 + HF", "what": "Protolysis in the gas: the CH3O of CH3OH takes the place of F on Ti, and that leaves with its H.", "about": "One reaction of two uncharged molecules in the gas. The first is a precursor for atomic layer or chemical vapour deposition, a fragment of one or the product of its earlier exchanges, and the other a co-reactant, etchant, by-product or radical that it may meet. Such reactions run where doses overlap, and are only analogues of those on a surface. The reaction was listed by rule, so the same pair may react faster in another way, and its molecules may never have been made. Each is taken as a monomer, though some, such as BH3 and many of Al's, dimerise. Formulas show which atoms are joined, and no multiple bonds.", "method": {"program": "PySCF 2.15.1, in Gaussian basis sets with density fitting. Elements beyond Kr have scalar-relativistic core potentials, and lighter ones no relativity.", "search": "The learned potential OrbMol-v2 searched each molecule's shapes, conformers and spins. It sought the path from random guesses with the bonds half made, and by drawing the free molecules together, and followed each saddle down on both sides. Isomers of one complex are taken to interconvert freely.", "structures": "The lowest few forms of each molecule and the lowest path's saddles were relaxed in ωB97X-D3(BJ), in def2-TZVP with def2-SVP on C and H. So were that path's intermediates, and the reactants' complex and the deepest one where the potential binds them by over 34 kJ/mol, in one whole spin. That functional also gave the harmonic vibrations (by finite differences), the dipoles, the Mayer bond orders and the Hirshfeld charges, whose free atoms are spherical, spin-restricted Hartree–Fock ones.", "energies": "Single points on those structures in def2-TZVPD, with no counterpoise correction. ωB97M-V is the main method, and each molecule has the spin that is lowest in it. Open shells are unrestricted, and so is a singlet saddle, pair's complex or molecule with a partly filled d shell, where ωB97X-D3(BJ) finds that lower. Those states were tested for stability only in that functional, from which the others start. The d⁰ molecules of Cr, Ru and Os were tested too, unless a doubt says otherwise, but are taken as open shells only where all four functionals prefer that by 8 kJ/mol or more, since exact exchange favours it. Other singlet molecules are restricted and untested. r²SCAN has no exact exchange, and usually puts barriers too low. Spin–orbit coupling is left out, but for the levels of free O, OH and halogen atoms, which are from separate first-order PBE0 runs in our DFT code.", "CCSD(T)": "On restricted Hartree–Fock orbitals with a frozen core, in def2-TZVPP, plus MP2's change on going to def2-QZVPP. It isn't extrapolated to a complete basis. Transition metals' outer s and p shells, and the d shells of Ga to Br and In to I, are correlated in these valence bases with no counterpoise correction, which overbinds their saddles and complexes (by up to 26 kJ/mol, or 39%, in a few tests in MP2).", "thermal_terms": "Ideal gases at 1 bar, of rigid rotors with unscaled harmonic vibrations, each in one conformer. The entropy of modes under about 100 cm⁻¹ is damped by Grimme's formula. All the methods share these terms.", "rates": "Transition-state theory from the free reactants over each saddle, with Eckart's tunnelling. That is in series with their meeting, as hard spheres 5 Å across, and with the products' parting, by detailed balance with such a meeting (or for a single product, with its falling apart at kT/h). They're forward rates, in the limit of high pressure, with any complex in a steady state. An error of 10 kJ/mol changes one eightfold at 300 °C. The shared entropies' error can be tenfold too, and isn't in the spread."}, "known_errors": ["Against measurements on small molecules, ωB97M-V missed three of our five marks. Its reaction enthalpies are off by 7 kJ/mol on average (8%) in 27 cases with no transition metal, which passed, and by 20 (24%) in 14 with one, which missed. Its 16 rates of abstraction are off threefold on average, which passed. Its 12 other rates are off twentyfold, and their changes between like cases by 106%, which missed. The worst are its only two of transition metals: Ti(NMe2)4 with NH3 is ten million times too slow, for no known reason, and Fe(CO)4 with H2, which changes spin, 20,000 times too fast. Its 20 activation energies are off by 7 kJ/mol (42%), which missed. In that order CCSD(T), which lacks that Ti case, is off by 6%, 16%, elevenfold, eightfold and 21%. Four more cases have no calculated rate. Nearly all the rates are of silanes and germanes, and none is of Mo, W, Ru, Rh or Ir, nor of an exchange between centres, a silylation, an addition to an oxo or a transfer of O.", "In 47 random cases with a rate, most of them small, a separate search from other random starts gave one over ten times higher in 1 (2%), by 300,000 times, and over ten times lower in 2.", "DFT refines only the potential's lowest saddle for a stage, unless that fails. "], "molecules": {"Ti(CH3O)3F": {"spin": "singlet", "reacting_bonds": ["Ti–F 1.79 Å, order 0.88"], "dipole_D": 3.81, "symmetry_number": 3}, "CH3OH": {"spin": "singlet", "reacting_bonds": ["H–O 0.96 Å, order 0.98"], "dipole_D": 1.78, "symmetry_number": 1}, "Ti(CH3O)4": {"spin": "singlet", "reacting_bonds": ["Ti–O 1.80 Å, order 0.97"], "dipole_D": 0.03, "symmetry_number": 2}, "HF": {"spin": "singlet", "reacting_bonds": ["H–F 0.93 Å, order 0.97"], "dipole_D": 1.9, "symmetry_number": 1}}, "reaction_enthalpy_at_298_K_kJ_mol": {"ωB97M-V": 48.2, "PW6B95-D3(BJ)": 47.0, "PBE0-D3(BJ)": 45.8, "r²SCAN-D4": 48.8, "CCSD(T)": 39.2, "range": "9.6 kJ/mol, 21% of their mean size", "signs": "agree"}, "of_which_zero_point_kJ_mol": -8.0, "reaction_entropy_at_298_K_J_mol_K": -14.0, "ωB97M-V_reaction_free_energy_at_1_bar_kJ_mol": {"100 °C": 54.1, "200 °C": 56.4, "300 °C": 58.7, "400 °C": 61.0}, "paths": [{"whole_spin": "singlet", "tries": 200, "path": "The lowest found. A lower one may exist.", "stages": [{"saddle_between": "the reactants' complex and the products' complex, by descents on the potential, whose saddle is like this one", "imaginary_mode_cm-1": "342i", "enthalpy_over_the_free_reactants_at_298_K_kJ_mol": {"ωB97M-V": 17.8, "PW6B95-D3(BJ)": 20.9, "PBE0-D3(BJ)": 15.5, "r²SCAN-D4": 6.1, "range": "14.8 kJ/mol, 98% of their mean size", "signs": "agree"}, "of_which_zero_point_kJ_mol": -3.0, "entropy_at_298_K_J_mol_K": -171.1, "parting": ["Ti–F 2.28 Å, order 0.36", "H–O 1.23 Å, order 0.42"], "forming": ["Ti–O 1.97 Å, order 0.62", "H–F 1.12 Å, order 0.53"], "charge_on_the_first_reactants_atoms_e": -0.05, "structure_Å": "Ti 0.00 0.00 0.00; C -2.31 1.31 1.42; H -3.06 0.80 2.03; H -2.76 1.57 0.44; H -2.00 2.23 1.94; O -1.20 0.46 1.23; C 0.85 -2.05 1.89; H 0.05 -1.70 2.57; H 0.53 -3.00 1.44; H 1.77 -2.22 2.47; O 1.11 -1.09 0.89; C 0.93 2.55 -1.24; H -0.03 2.65 -1.77; H 1.01 3.34 -0.48; H 1.75 2.69 -1.97; O 1.05 1.28 -0.64; F -1.54 0.68 -1.54; C 0.21 -2.19 -2.11; H -0.42 -2.96 -2.59; H 0.95 -2.69 -1.46; H 0.75 -1.63 -2.89; O -0.59 -1.34 -1.32; H -1.24 -0.38 -1.74"}], "lowest_complexes_found": [{"what": "the reactants' complex", "enthalpy_over_the_free_reactants_at_298_K_kJ_mol": {"ωB97M-V": -40.7, "PW6B95-D3(BJ)": -36.6, "PBE0-D3(BJ)": -34.2, "r²SCAN-D4": -41.5, "range": "7.3 kJ/mol, 19% of their mean size", "signs": "agree"}, "entropy_at_298_K_J_mol_K": -160.5, "parting": ["Ti–F 1.81 Å, order 0.85", "H–O 0.97 Å, order 0.93"], "forming": ["Ti–O 2.36 Å, order 0.25", "H–F 3.15 Å, order 0.00"], "charge_on_the_first_reactants_atoms_e": -0.17}]}], "rates": {"°C": [100, 200, 300, 400], "log10_rate_constant_cm3_per_molecule_and_s": {"ωB97M-V": [-17.9, -17.2, -16.7, -16.3], "PW6B95-D3(BJ)": [-18.3, -17.5, -17.0, -16.5], "PBE0-D3(BJ)": [-17.6, -16.9, -16.5, -16.1], "r²SCAN-D4": [-17.0, -16.0, -15.6, -15.4], "range": [1.3, 1.5, 1.4, 1.1]}, "ωB97M-V_log10_chance_per_collision": [-8.5, -7.8, -7.4, -7.1], "ωB97M-V_limited_at_300_°C_by": "a saddle", "ωB97M-V_tunnelling_factor_at_the_highest_saddle": [1.0, 1.0, 1.0, 1.0]}, "run_times": ["search over shapes, conformers and spins, with the learned potential OrbMol-v2, 4 runs (2 to 21 atoms): 12 to 83 s each on 4 vCPUs (AMD EPYC).", "ωB97X-D3(BJ) relaxations and vibrations, and single points in four functionals, in PySCF, 2 runs (17 to 21 atoms): 1,670 to 1,872 s each on 8 vCPUs (AMD EPYC, Intel Xeon).", "ωB97X-D3(BJ) relaxations and vibrations, and single points in four functionals, in PySCF, 2 runs (2 to 6 atoms): 10 to 31 s each on 4 vCPUs (AMD EPYC).", "search for a reaction's path, with the learned potential OrbMol-v2, 2 runs (23 atoms): 1,163 to 1,318 s each on 16 vCPUs (AMD EPYC).", "ωB97X-D3(BJ) saddle search and vibrations, and single points in four functionals, in PySCF (23 atoms): 1,647 s on 16 vCPUs (AMD EPYC).", "ωB97X-D3(BJ) relaxation of a complex, its vibrations, and single points in four functionals, in PySCF (23 atoms): 2,383 s on 16 vCPUs (Intel Xeon).", "CCSD(T) in a triple-zeta basis, and MP2 in that and a quadruple-zeta one, in PySCF, 2 runs (17 to 21 atoms): 8,523 to 9,543 s each on 32 vCPUs (AMD EPYC, Intel Xeon).", "CCSD(T) in a triple-zeta basis, and MP2 in that and a quadruple-zeta one, in PySCF, 2 runs (2 to 6 atoms): 4 to 21 s each on 4 vCPUs (AMD EPYC)."]}